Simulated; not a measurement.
{"formula": "La4PdTe3", "space_group": "Cmmm", "property": "Bader charges", "method": {"name": "r²SCAN+rVV10, with Bader's analysis of the density", "program": "our DFT code", "known_error": "In our tests on over 100 crystals, our DFT code's and VASP's mean charges of an element differed by 0.01 e in the median, and by about 0.3 e at most, in perchlorates, where our DFT code's match a calculation with all the electrons."}, "notes": ["Sites are numbered by element in the order of the structure's list, and are given only where an element's atoms differ by 0.05 e or more.", "A Bader charge is not an oxidation state: in a salt it's usually smaller, and in an alloy it also counts how the atoms share the space.", "Our own script averages the atoms' charges, and gives any maximum of the density on a bond between two like atoms of a non-metal or metalloid to those atoms.", "Electrons between the atoms, as in an electride, count as an atom's unless the density has a maximum there.", "The values leave out spin–orbit coupling."], "values": {"mean_charges_e": {"La": 1.51, "Pd": -1.82, "Te": -1.41}, "charges_of_unlike_sites_e": {"Te1": -1.35, "Te2": -1.43}, "mean_basin_volumes_Å3": {"La": 24.5, "Pd": 36.3, "Te": 42.0}}, "structure": {"cell": {"a": 9.171, "b": 12.908, "c": 4.396}, "sites": [["La", "4g", 0.2781, 0, 0], ["La", "4j", 0, 0.2528, 0.5], ["Pd", "2c", 0.5, 0, 0.5], ["Te", "2d", 0, 0, 0.5], ["Te", "4e", 0.25, 0.25, 0]], "relaxed_in": "r²SCAN+rVV10", "starting_structure": "a guess, made by putting other elements into a known structure and scaling its cell"}, "ground_state": {"method": "r²SCAN+rVV10", "program": "our DFT code", "energy_above_hull_meV_per_atom": 50, "magnetic_order": "none"}, "run_times": {"this_property": ["Our DFT code, r²SCAN+rVV10 single point with Bader charges (8 atoms, 336 k-points): 55 s on 4 vCPUs (Intel Xeon)."]}}